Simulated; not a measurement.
{"formula": "Ta4NiGe", "space_group": "I422", "property": "Bader charges", "method": {"name": "r²SCAN, with Bader's analysis of the density", "program": "our DFT code", "known_error": "In our tests on over 100 crystals, our DFT code's and VASP's mean charges of an element differed by 0.01 e in the median, and by about 0.3 e at most, in perchlorates, where our DFT code's match a calculation with all the electrons."}, "notes": ["A Bader charge is not an oxidation state: in a salt it's usually smaller, and in an alloy it also counts how the atoms share the space.", "Our own script averages the atoms' charges, and gives any maximum of the density on a bond between two like atoms of a non-metal or metalloid to those atoms.", "Electrons between the atoms, as in an electride, count as an atom's unless the density has a maximum there.", "The values leave out spin–orbit coupling."], "caution": "The crystal's structure or ground state is in some doubt; see the notes after the results.", "structure": {"cell": {"a": 6.216, "c": 4.998}, "sites": [["Ta", "8j", 0.3423, 0.8423, 0.25], ["Ni", "2a", 0, 0, 0], ["Ge", "2b", 0, 0, 0.5]], "relaxed_in": "r²SCAN", "starting_structure": "a guess, made by putting other elements into another crystal's structure, and relaxing or resizing it with learned potentials"}, "values": {"mean_charges_e": {"Ta": 0.67, "Ni": -1.32, "Ge": -1.35}, "mean_basin_volumes_Å3": {"Ta": 16.3, "Ni": 14.6, "Ge": 16.8}}, "ground_state": {"method": "r²SCAN", "program": "our DFT code", "energy_above_hull_meV_per_atom": 0, "magnetic_order": "none"}, "notes_on_the_results": {"notes": ["The remaining notes are on the crystal's structure and ground state.", "Learned potentials relaxed some other structures of this formula and put them higher, and DFT didn't calculate them, so one may still be lower."]}, "run_times": {"this_property": ["Our DFT code, r²SCAN single point with Bader charges (6 atoms, 10×10×10 k-mesh): 41 s on 4 vCPUs (AMD EPYC)."]}}